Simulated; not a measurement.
{"formula": "GeTe2F12", "space_group": "Pnnm", "property": "dielectric response", "method": {"name": "r²SCAN perturbation theory, at 0 K", "program": "dft", "known_error": "In our tests against measurements, in r²SCAN, electronic permittivities of main-group and closed-shell compounds were typically 4% too high (65 crystals), and static ones under 20 were 4% off (85, mostly measured at room temperature)."}, "notes": ["The indices and the reflectance, at normal incidence, hold well below the gap and above the vibrations, and the polarisability is by Clausius and Mossotti's relation. A single permittivity is a mean over directions, and the single index and the reflectance follow from the mean electronic permittivity. The principal indices are listed lowest first, and the birefringence is their spread.", "Tensors have x along a and y in the plane of a and b, and a Born tensor is that of the atom at its site's listed position, with a row for each direction of the field. An element's sites are numbered in the structure's order.", "The listed frequencies are harmonic, at Γ and transverse, with each degenerate set given once. Stability away from Γ wasn't calculated.", "The values leave out spin–orbit coupling.", "The remaining notes are on the crystal's structure and ground state.", "The gap of a halide in r²SCAN is typically 25 to 35% too narrow, by our tests."], "structure": {"cell": {"a": 7.09, "b": 10.832, "c": 6.369}, "sites": [["Ge", "2a", 0, 0, 0], ["Te", "4g", 0.3848, 0.2944, 0], ["F", "4g", 0.1621, 0.1274, 0], ["F", "4g", 0.3828, 0.6254, 0], ["F", "8h", 0.0176, 0.69, 0.2946], ["F", "8h", 0.1395, 0.924, 0.1989]], "relaxed_in": "r²SCAN", "starting_structure": "a guess, made by putting other elements into another crystal's structure, and relaxing or resizing it with learned potentials"}, "values": {"static_permittivity": 6.88, "electronic_permittivity": 2.18, "ionic_permittivity": 4.71, "refractive_index": 1.47, "principal_refractive_indices": [1.418, 1.49, 1.515], "birefringence": 0.097, "reflectance_below_the_gap": 0.037, "electronic_polarisability_Å3_per_formula_unit": 16.4, "static_permittivity_tensor": [[4.57, 0, 0], [0, 7.93, 0], [0, 0, 8.15]], "electronic_permittivity_tensor": [[2.01, 0, 0], [0, 2.22, 0], [0, 0, 2.29]], "born_charges_e": [{"site": "Ge", "mean": 4.16, "tensor": [[3.47, 0.53, 0], [-0.22, 4.5, 0], [0, 0, 4.52]]}, {"site": "Te", "mean": 3.98, "tensor": [[3.34, 0.73, 0], [0.67, 4.13, 0], [0, 0, 4.49]]}, {"site": "F1", "mean": -1.26, "tensor": [[-1.34, -1.01, 0], [-0.91, -1.76, 0], [0, 0, -0.69]]}, {"site": "F2", "mean": -0.78, "tensor": [[-1.1, -0.26, 0], [-0.55, -0.71, 0], [0, 0, -0.53]]}, {"site": "F3", "mean": -0.79, "tensor": [[-0.62, -0.12, -0.21], [-0.28, -0.77, -0.35], [-0.48, -0.47, -0.99]]}, {"site": "F4", "mean": -1.22, "tensor": [[-0.7, 0.12, -0.21], [0.27, -1.18, 0.76], [-0.34, 0.77, -1.77]]}], "infrared_active_frequencies_cm-1": [50, 51, 71, 87, 108, 119, 119, 133, 143, 152, 158, 205, 210, 215, 223, 257, 258, 274, 290, 297, 330, 332, 340, 364, 366, 541, 548, 550, 572, 606, 630, 635, 639, 682, 695], "permittivity_that_each_adds": [0.22, 0.01, 0.38, 0.36, 0.09, 0.02, 0.72, 0.18, 0.1, 1.09, 0.41, 0.0, 0.0, 0.14, 0.06, 0.09, 0.03, 0.01, 0.07, 0.0, 0.02, 0.02, 0.0, 0.01, 0.03, 0.22, 0.1, 0.22, 0.0, 0.02, 0.04, 0.0, 0.02, 0.02, 0.0], "other_optical_frequencies_cm-1": [30, 32, 51, 52, 59, 67, 75, 76, 80, 88, 101, 116, 120, 127, 130, 145, 150, 158, 161, 162, 163, 165, 211, 220, 242, 251, 263, 269, 280, 285, 298, 304, 310, 318, 325, 329, 329, 330, 415, 417, 420, 478, 537, 623, 625, 627, 636, 638, 646, 658, 670, 687], "highest_polar_longitudinal_frequency_cm-1": 700}, "ground_state": {"method": "r²SCAN", "program": "dft", "energy_above_hull_meV_per_atom": 0, "magnetic_order": "none"}, "notes_on_the_results": {"notes": ["Of the 4.71 that the ions add to the mean permittivity, 1.09 comes from the vibration at 152 cm⁻¹ (kinetic energy 65% F and 34% Te), 0.72 from that at 119 cm⁻¹ (65% F, 21% Ge and 13% Te) and 0.41 from that at 158 cm⁻¹ (65% F, 25% Te and 10% Ge). The lowest vibration that adds 0.1 or more is at 50 cm⁻¹ (56% Te and 41% F), and adds 0.22. The polar vibrations' mean frequency, weighted by what each adds and taken over inverse squares, is 114 cm⁻¹.", "The lowest optical vibration's kinetic energy is 53% Te and 47% F, and the highest one's 84% F and 12% Te.", "The structure's symmetry forbids piezoelectricity."]}, "run_times": {"this_property": ["r²SCAN DFPT Γ-point phonons, permittivity and Born charges with their ground state (30 atoms, 24 k-points, further k-points of its own for the field's response): 70 s on 16 vCPUs (AMD EPYC)."]}}